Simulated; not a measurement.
{"formula": "CaGa2P2", "space_group": "R-3m", "property": "effective masses", "method": {"name": "r²SCAN without spin–orbit coupling or phonons, as the bare bands' conductivity masses, averaged over each edge's carriers at 300 K", "program": "The DFT code and BoltzTraP2 26.3.1"}, "notes": ["A carrier's mass is the harmonic mean over directions.", "The distance to the next band is the least at one k-point, among the states within 0.1 eV of the edge.", "Coordinates of k are in the reciprocal axes of the conventional cell."], "caution": "Some of these results are doubtful; see the notes after them.", "values": {"electron_mass_mₑ": 0.36, "electron_masses_by_direction_mₑ": {"in the ab plane": 0.26, "along c": 1.3}, "electron_density_of_states_mass_mₑ": 1.6, "effective_density_of_conduction_states_at_300_K_per_cm3": 5.3e+19, "conduction_bottom_at": "zone-boundary point k = (0, 0.5, 1)", "distance_to_the_next_conduction_band_eV": 0.16, "hole_mass_mₑ": 0.18, "hole_masses_by_direction_mₑ": {"in the ab plane": 0.37, "along c": 0.092}, "hole_density_of_states_mass_mₑ": 0.22, "effective_density_of_valence_states_at_300_K_per_cm3": 2.6e+18, "valence_top_at": "zone-boundary point k = (0, 0, 1.5)", "distance_to_the_next_valence_band_eV": 1.5}, "structure": {"cell": {"a": 3.849, "c": 24.508}, "sites": [["Ca", "3a", 0, 0, 0], ["Ga", "6c", 0, 0, 0.4503], ["P", "6c", 0, 0, 0.2563]], "relaxed_in": "r²SCAN", "starting_structure": "a guess, made by putting other elements into another crystal's structure, and relaxing or resizing it with learned potentials"}, "ground_state": {"method": "r²SCAN", "program": "dft", "energy_above_hull_meV_per_atom": 0, "magnetic_order": "none"}, "notes_on_the_results": {"notes": ["The gap of these bands, 0.38 eV, is well under HSE06's with spin–orbit coupling, 0.67, so a light band's mass is probably too light.", "The remaining notes are on the crystal's structure and ground state.", "In r²SCAN, a gap as narrow as this crystal's is often half the real one, or less."], "on_the_method": {"known_error": "These bands' gap is far from HSE06's, which our tests don't cover, and a light band's mass can then be off by a factor of two or more."}}, "run_times": {"this_property": ["r²SCAN single point with band energies, 6 runs (5 atoms, 256 k-points): from 8 s (bands at 66 k-points) to 13 s (bands at 320 k-points) on 4 vCPUs (AMD EPYC), summing to 63 s.", "BoltzTraP2, band interpolation and Boltzmann transport (5 atoms, 3 bands, 693 irreducible k-points): 37 s on 4 vCPUs (AMD EPYC).", "Together these used 6.7 vCPU-minutes."]}}